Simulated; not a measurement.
{"material": "P6/mmm LaCu₂(10-11) on R-3m NaInS₂(10-14)", "family": "metals on semiconductors and insulators", "design": {"substrate": "NaInS2", "film": "LaCu2", "fit": 1}, "method": "One abrupt interface between two stoichiometric slabs in vacuum, at 0 K, with the film strained to the substrate. Each crystal was relaxed beforehand in r²SCAN+rVV10 in VASP. The learned potential PET-MAD ranked its faces and endings, and with D3 chose the arrangement, and but for a ferromagnet set the film's thinning and inner displacements and each slab's far face, which DFT holds as they are. r²SCAN+rVV10 in our DFT code (PAW, 480 eV, dipole correction) relaxed up to 6 Å on each side of the interface, and the same atoms of each slab alone, for up to three pairs of endings. The values are those of the pair with the highest work of separation less what its two cuts cost in the potential. Band edges are those of the unstrained bulk crystals in HSE06, plus any spin–orbit shift from r²SCAN in VASP, lined up by the atoms' potentials in each slab's middle, and followed to the interface along any field there.", "check_against_measurements": {"summary": "The barriers were compared with published measurements on 249 pairs, whatever face was measured and with a pair's two barriers related by its measured gap, and were 0.45 eV off for electrons and 0.53 for holes (root mean square), with the largest misses on wide gaps. Their differences between two substrates under one metal beat predicting none, though for electrons only narrowly without the gaps of over 5 eV, but those between two metals on one substrate didn't: they were 0.44 eV off against 0.38, though 70% of those measured at 0.2 eV or more had the right sign. The works were compared with those of 62 pairs, mostly from liquid drops on ceramics or glass and then raised by 28% (the median by which the solid metals' calculated surface energies exceed their liquids' measured surface tensions), and were 0.76 J/m² too high on average, most of all on nitrides, SiC and diamond, and their differences were worse than predicting none (1.04 against 0.54 J/m²). The dipole is unchecked. Where two metals' barriers were calculated to differ by 0.65 eV or more, the measured difference was typically a third of that, so a ranking of metals is the calculation's, and may not hold in real contacts. The 25 electron barriers that were calculated at 0.6 eV or less, with 1.5 eV or more for holes, were 0.5 eV too low on average. About a fifth of the library was added after this comparison: most of its magnets, ordered alloys and semimetals, every crystal of over 24 atoms, and those with Pr, Nd or a noble gas. Eleven electron barriers with those metals, seven of them Cr's, were then 0.77 eV off, or 0.43 without Cr on BN, which was 2.2 eV too low. Three more were stopped unfinished.", "properties": {"electron barrier": {"bar": "missed, with an error in a change of substrate of 0.63 eV, against a bar of 0.40 and 1.31 for predicting no change", "least_change_taken_as_resolved": "0.65 eV"}, "hole barrier": {"bar": "missed, with an error in a change of substrate of 0.80 eV, against a bar of 0.40 and 1.71 for predicting no change", "least_change_taken_as_resolved": "0.8 eV"}}, "failed": {"a barrier's change between two metals on one substrate": "an error of 0.44 eV, against a bar of 0.40 and 0.38 for predicting no change", "work of separation": "an error in a change of 1.04 J/m², against a bar of 0.45 and 0.54 for predicting no change"}}, "warnings": ["Nothing tests whether the two crystals would react, or whether this interface could be grown. Other faces, endings or oxygen contents can give very different values."], "caution": "Some of these results are doubtful; see the notes after them.", "substrate": {"formula": "NaInS2", "space_group": "R-3m", "lattice_lengths_A": [3.808, 3.808, 19.697], "face": "(10-14)", "cells_in_the_ending": 1, "outer_planes_before_relaxing": "NaInS₂, NaInS₂ at 2.8 Å", "hse06_gap_eV": 2.8, "spin_orbit_coupling_included": true, "bare_ionisation_energy_eV": 6.07, "bare_electron_affinity_eV": 3.27}, "film": {"formula": "LaCu2", "space_group": "P6/mmm", "lattice_lengths_A": [4.283, 4.283, 3.848], "face": "(10-11)", "cells_in_the_ending": 1, "outer_planes_before_relaxing": "Cu, La at 0.4 Å, Cu at 0.9 Å, Cu at 2.7 Å", "bare_work_function_eV": 2.83}, "fit": "4 cells of LaCu₂(10-11) on 3 of NaInS₂(10-14), with [1-210] along [3-2-1-1], in 90.3 Å² and 144 atoms; the film is strained by +3.4% and −4.7% in the plane and +0.9% along its normal", "values": {"electron_barrier_eV": 0.18, "hole_barrier_eV": 2.63, "work_of_separation_J_per_m2": 1.4, "shortest_distance_across_A": 2.29, "interface_dipole_eV": -0.62}, "standard_errors": {"electron_barrier_eV": 0.2, "hole_barrier_eV": 0.2}, "definitions": {"electron_barrier_eV": "The substrate's conduction edge less the Fermi level.", "hole_barrier_eV": "The Fermi level less the substrate's valence edge.", "work_of_separation_J_per_m2": "The energy to part the interface into two relaxed slabs, with the film still strained.", "shortest_distance_across_A": "The shortest distance between an atom of the substrate and one of the film.", "interface_dipole_eV": "How far joining raises the film's levels against the substrate's, from where a common vacuum level puts them.", "standard_errors": "Rough allowances for tied endings, a field in a slab or charge in r²SCAN's bands. They aren't statistical, and leave out the method's own error."}, "search": ["the learned potential PET-MAD, with D3's dispersion, relaxed 32 placings, and has a work of separation of 1.51 J/m² for this one", "NaInS₂ ends, before relaxing and in one cell of its face, in NaInS₂, NaInS₂ at 2.8 Å", "LaCu₂ ends, before relaxing and in one cell of its face, in Cu, La at 0.4 Å, Cu at 0.9 Å, Cu at 2.7 Å"], "other_endings": [], "bonding": "shortest distance across 2.29 Å (Cu–S, the film's atom first); contacts within 1.17 times their covalent radii and 0.7 Å of both atoms' shortest: Cu–S 3.3 per nm² at 2.29–2.31 Å, Cu–In 4.4 per nm² at 2.67–2.80 Å, La–S 6.6 per nm² at 2.83–2.95 Å, La–In 2.2 per nm² at 3.31–3.40 Å, Cu–Na 1.1 per nm² at 3.36 Å, La–Na 1.1 per nm² at 3.53 Å", "structure": {"cell_A": [[3.808, 7.902, 0.0], [-7.615, 7.902, 0.0], [0.0, 0.0, 44.8]], "symbols": "S Na In S S Na In S S Na In S S Na In S S Na In S S Na In S S Na In S S Na In S S Na In S S Na In S S Na In S S Na In S S Na In S S Na In S S Na In S S Na In S S Na In S S Na In S S Na In S S Na In S S Na In S Cu La Cu Cu La Cu Cu La Cu Cu La Cu Cu La Cu Cu La Cu Cu La Cu Cu La Cu Cu La Cu Cu La Cu Cu La Cu Cu La Cu Cu La Cu Cu La Cu Cu La Cu Cu La Cu Cu La Cu Cu La Cu Cu La Cu Cu La Cu", "substrate_atoms": 84, "positions_from_the_learned_potential_A": [[-5.71, 6.94, 7.26], [-3.8, 4.76, 7.42], [0.0, 8.6, 7.69], [-1.91, 10.46, 7.56], [0.0, 8.74, 10.23], [-5.71, 6.6, 10.17], [-1.9, 10.59, 10.21], [-3.81, 4.49, 10.3], [-1.9, 10.59, 12.87], [0.0, 8.46, 12.96], [-3.81, 4.51, 12.96], [-5.71, 6.34, 13.06], [-3.81, 4.52, 15.61], [-1.9, 10.3, 15.7], [-5.71, 6.35, 15.7], [0.0, 8.18, 15.8], [-5.71, 6.36, 18.35], [-3.81, 4.23, 18.44], [0.0, 8.18, 18.44], [-1.9, 10.01, 18.54], [-0.03, 8.17, 21.07], [-5.73, 5.96, 21.11], [-1.92, 10.03, 21.2], [0.05, 11.76, 21.58], [-2.04, 9.78, 23.84], [-3.64, 7.58, 23.62], [-3.95, 12.21, 24.34], [-1.84, 13.6, 23.83], [1.91, 6.94, 7.26], [-3.8, 12.67, 7.42], [-3.8, 8.6, 7.69], [-5.71, 10.46, 7.56], [-3.81, 8.74, 10.23], [1.9, 6.6, 10.17], [-5.71, 10.59, 10.21], [-3.81, 12.39, 10.3], [-5.71, 10.59, 12.87], [-3.81, 8.46, 12.96], [-3.81, 12.42, 12.96], [1.9, 6.34, 13.06], [-3.81, 12.42, 15.61], [-5.71, 10.3, 15.7], [1.9, 6.35, 15.7], [-3.81, 8.18, 15.8], [1.9, 6.36, 18.35], [-3.81, 12.13, 18.44], [-3.81, 8.18, 18.44], [-5.71, 10.01, 18.54], [-3.84, 8.17, 21.06], [1.91, 6.08, 21.18], [-5.69, 10.03, 21.02], [-3.92, 11.75, 21.58], [-5.39, 8.78, 25.46], [-7.42, 7.83, 23.84], [0.19, 3.92, 24.02], [1.87, 6.17, 23.93], [-1.9, 6.94, 7.26], [0.0, 4.76, 7.42], [0.0, 0.69, 7.69], [-1.91, 2.56, 7.56], [0.0, 0.84, 10.23], [-1.9, 6.6, 10.17], [-1.9, 2.69, 10.21], [-0.0, 4.49, 10.3], [-1.9, 2.69, 12.87], [-0.0, 0.56, 12.96], [-0.0, 4.51, 12.96], [-1.9, 6.34, 13.06], [-0.0, 4.52, 15.61], [-1.9, 2.4, 15.7], [-1.9, 6.35, 15.7], [-0.0, 0.27, 15.8], [-1.9, 6.36, 18.35], [0.0, 4.23, 18.44], [-0.0, 0.28, 18.44], [-1.9, 2.11, 18.54], [0.06, 0.33, 21.12], [-1.88, 5.98, 21.18], [-1.93, 2.08, 21.18], [0.04, 3.89, 21.46], [-1.81, 1.91, 23.87], [-0.09, 7.96, 23.81], [-0.09, 11.5, 24.34], [-1.74, 5.79, 24.64], [0.23, 8.47, 37.37], [-0.76, 1.74, 37.54], [0.3, 10.85, 36.84], [-1.72, 11.65, 35.51], [-0.61, 8.87, 34.66], [-1.5, 2.11, 34.53], [0.86, 10.63, 32.57], [1.92, 7.83, 32.13], [-0.83, 8.98, 31.69], [-2.35, 9.64, 29.81], [0.73, 10.61, 29.7], [1.79, 7.9, 28.78], [-0.18, 8.67, 27.42], [0.92, 5.83, 26.57], [-0.23, 11.16, 27.02], [-3.57, 12.42, 37.37], [-4.57, 5.69, 37.54], [-3.51, 14.8, 36.84], [2.09, 7.7, 35.51], [-4.42, 12.82, 34.66], [-5.31, 6.06, 34.53], [-2.94, 14.58, 32.57], [-1.89, 11.78, 32.13], [-4.64, 12.93, 31.69], [1.45, 5.69, 29.84], [-3.09, 14.54, 29.67], [-2.02, 11.84, 28.7], [-3.92, 12.55, 27.15], [-2.88, 9.78, 26.52], [-4.1, 15.05, 27.15], [-1.67, 4.52, 37.37], [1.14, 5.69, 37.54], [-1.61, 6.9, 36.84], [-3.63, 7.7, 35.51], [-2.52, 4.92, 34.66], [0.4, 6.06, 34.53], [-1.04, 6.68, 32.57], [0.02, 3.88, 32.13], [-2.73, 5.03, 31.69], [-4.06, 5.56, 29.6], [-1.27, 6.89, 29.58], [-0.27, 4.05, 28.96], [-2.31, 4.85, 27.77], [-1.19, 2.2, 26.57], [-1.83, 6.98, 26.59], [-5.48, 8.47, 37.37], [-2.67, 9.64, 37.54], [-5.42, 10.85, 36.84], [0.18, 3.75, 35.51], [-6.33, 8.87, 34.66], [-3.41, 10.01, 34.53], [-4.85, 10.63, 32.57], [-3.79, 7.83, 32.13], [-6.54, 8.98, 31.69], [-0.15, 1.58, 29.5], [-5.08, 10.86, 29.49], [-4.08, 7.99, 28.95], [-6.13, 8.84, 27.62], [-4.92, 6.07, 26.51], [-5.72, 10.99, 26.03]], "relaxed_positions_A": [[-5.71, 6.94, 7.26], [-3.8, 4.76, 7.42], [0.0, 8.6, 7.69], [-1.91, 10.46, 7.56], [0.0, 8.74, 10.23], [-5.71, 6.6, 10.17], [-1.9, 10.59, 10.21], [-3.81, 4.49, 10.3], [-1.9, 10.59, 12.87], [0.0, 8.46, 12.96], [-3.81, 4.51, 12.96], [-5.71, 6.34, 13.06], [-3.81, 4.52, 15.61], [-1.9, 10.3, 15.7], [-5.71, 6.35, 15.7], [0.0, 8.18, 15.8], [-5.71, 6.36, 18.35], [-3.81, 4.23, 18.44], [0.0, 8.18, 18.44], [-1.9, 10.01, 18.54], [-0.02, 8.15, 21.05], [-5.72, 5.94, 21.13], [-1.91, 10.03, 21.25], [0.04, 11.75, 21.47], [-2.02, 9.76, 23.82], [-3.66, 7.59, 23.62], [-3.91, 12.2, 24.4], [-1.85, 13.59, 23.82], [1.91, 6.94, 7.26], [-3.8, 12.67, 7.42], [-3.8, 8.6, 7.69], [-5.71, 10.46, 7.56], [-3.81, 8.74, 10.23], [1.9, 6.6, 10.17], [-5.71, 10.59, 10.21], [-3.81, 12.39, 10.3], [-5.71, 10.59, 12.87], [-3.81, 8.46, 12.96], [-3.81, 12.42, 12.96], [1.9, 6.34, 13.06], [-3.81, 12.42, 15.61], [-5.71, 10.3, 15.7], [1.9, 6.35, 15.7], [-3.81, 8.18, 15.8], [1.9, 6.36, 18.35], [-3.81, 12.13, 18.44], [-3.81, 8.18, 18.44], [-5.71, 10.01, 18.54], [-3.83, 8.15, 21.03], [1.92, 6.07, 21.22], [-5.68, 10.01, 21.04], [-3.91, 11.73, 21.52], [-5.36, 8.76, 25.43], [-7.42, 7.84, 23.85], [0.21, 3.96, 24.02], [1.9, 6.15, 23.95], [-1.9, 6.94, 7.26], [0.0, 4.76, 7.42], [0.0, 0.69, 7.69], [-1.91, 2.56, 7.56], [0.0, 0.84, 10.23], [-1.9, 6.6, 10.17], [-1.9, 2.69, 10.21], [0.0, 4.49, 10.3], [-1.9, 2.69, 12.87], [0.0, 0.56, 12.96], [0.0, 4.51, 12.96], [-1.9, 6.34, 13.06], [0.0, 4.52, 15.61], [-1.9, 2.4, 15.7], [-1.9, 6.35, 15.7], [0.0, 0.27, 15.8], [-1.9, 6.36, 18.35], [0.0, 4.23, 18.44], [0.0, 0.28, 18.44], [-1.9, 2.11, 18.54], [0.06, 0.31, 21.09], [-1.88, 5.97, 21.31], [-1.93, 2.08, 21.24], [0.05, 3.87, 21.43], [-1.82, 1.91, 23.86], [-0.08, 7.93, 23.88], [-0.09, 11.52, 24.4], [-1.78, 5.73, 24.49], [0.17, 8.55, 37.43], [-0.82, 1.82, 37.6], [0.24, 10.93, 36.9], [-1.78, 11.73, 35.56], [-0.67, 8.94, 34.71], [-1.56, 2.18, 34.59], [0.8, 10.7, 32.63], [1.86, 7.9, 32.19], [-0.89, 9.06, 31.75], [-2.42, 9.69, 29.88], [0.68, 10.64, 29.71], [1.8, 7.92, 28.78], [-0.13, 8.63, 27.36], [1.0, 5.78, 26.67], [-0.24, 11.14, 27.04], [-3.63, 12.5, 37.43], [-4.63, 5.77, 37.6], [-3.57, 14.88, 36.9], [2.03, 7.78, 35.56], [-4.48, 12.9, 34.71], [-5.37, 6.13, 34.59], [-3.0, 14.65, 32.63], [-1.94, 11.86, 32.19], [-4.7, 13.01, 31.75], [1.39, 5.74, 29.9], [-3.14, 14.55, 29.65], [-2.01, 11.84, 28.75], [-3.85, 12.56, 27.18], [-2.89, 9.71, 26.59], [-4.07, 15.09, 27.12], [-1.73, 4.6, 37.43], [1.08, 5.77, 37.6], [-1.67, 6.98, 36.9], [-3.68, 7.78, 35.56], [-2.58, 4.99, 34.71], [0.34, 6.13, 34.59], [-1.1, 6.75, 32.63], [-0.04, 3.95, 32.19], [-2.79, 5.11, 31.75], [-4.1, 5.58, 29.64], [-1.33, 6.97, 29.53], [-0.31, 4.08, 29.03], [-2.31, 4.85, 27.77], [-1.19, 2.23, 26.59], [-1.73, 6.88, 26.46], [-5.54, 8.55, 37.43], [-2.73, 9.72, 37.6], [-5.48, 10.93, 36.9], [0.12, 3.83, 35.56], [-6.38, 8.94, 34.71], [-3.47, 10.08, 34.59], [-4.91, 10.7, 32.63], [-3.85, 7.9, 32.19], [-6.6, 9.06, 31.75], [-0.2, 1.61, 29.54], [-5.12, 10.91, 29.51], [-4.16, 8.03, 29.06], [-6.12, 8.88, 27.6], [-4.91, 6.07, 26.54], [-5.69, 10.97, 26.04]], "largest_force_eV_per_A": 0.025}, "notes_on_the_results": {"known_limit": "The crystals have begun to react or mix, which the values include, where atoms have lost at least half of their shortest bonds to their own crystal and are bonded to the other: 1 S of NaInS₂ (from In to Cu). Against measurements of liquid metals on crystals with a gap, this method's works of separation did worse than predicting no change. They are those of ideal, clean faces, and can be many times the measured ones, above all on diamond, SiC and nitrides. Our DFT code often warns that a k-mesh, which is shifted off Γ, lacks the crystal's symmetry. For 107 bulk crystals with that warning, the HSE06 gaps were within 0.1 eV of VASP's. Its effect on the slabs is untested.", "warnings": ["The Fermi level has reached r²SCAN's own conduction band, whose carriers hold it back, so the barriers are less sure. The edges are read just behind the relaxed atoms.", "The interface has rearranged, moving an atom of S in NaInS₂ by 2.1 Å. The work includes that, and another search could end elsewhere."]}, "run_times": ["structure search with the learned potential PET-MAD and D3 (144 atoms): 301 s on 16 vCPUs (AMD EPYC).", "r²SCAN+rVV10 potentials and edges of a bulk crystal in our DFT code (4 atoms): 4 s on 16 vCPUs (AMD EPYC).", "HSE06 band edges of a bulk crystal in our DFT code (4 atoms): 7 s on 16 vCPUs (AMD EPYC).", "r²SCAN+rVV10 relaxation of a slab in our DFT code, 2 runs (84 to 144 atoms): 24 to 249 s each on 16 vCPUs (AMD EPYC).", "r²SCAN+rVV10 single point of a slab in our DFT code, 2 runs (84 to 144 atoms): 44 to 346 s each on 16 vCPUs (AMD EPYC).", "r²SCAN+rVV10 relaxation of a slab in our DFT code (60 atoms): 229 s on 16 vCPUs (AMD EPYC).", "r²SCAN+rVV10 single point of a slab in our DFT code (60 atoms): 440 s on 16 vCPUs (AMD EPYC)."]}